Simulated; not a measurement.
{"property": "migration barrier of a dopant or an impurity", "host": "CdTe", "host_structure": "zinc-blende", "guest": "Al", "defect": "interstitial Al", "charge": 3, "method": "r²SCAN, with plane waves and PAW, in a periodic supercell.", "migration_barrier_eV": null, "no_result": "In a supercell of 128 sites, the r²SCAN search found no endless path between compact forms of the defect, which doesn't show that the guest is immobile. It met forms in which the defect had broken up or the host had changed far from it, which it doesn't follow, the lowest at -0.35 eV from the lowest compact one.", "warnings_in_any_run_including_those_set_aside": {"cutoff_below_recommended": "The cutoff of 420 eV is below the recommended 500 eV."}, "run_times": ["a first look at one charge, with several r²SCAN relaxations side by side, in the DFT code (65 atoms): 1,681 s on 16 vCPUs (AMD EPYC).", "a stretch of the search, which is many r²SCAN relaxations and elastic bands, in the DFT code, 3 runs (65 to 129 atoms): 1,586 to 6,051 s each on 16 vCPUs (AMD EPYC).", "r²SCAN single point, in the DFT code, 2 runs (65 atoms): 113 to 115 s each on 16 vCPUs (AMD EPYC)."]}